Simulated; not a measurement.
{"material": "amorphous Si₅₀Al₂₆Y₂₄ oxynitride with 31% N", "family": "silicate, aluminate and oxynitride glasses", "design": {"Al": 26, "Mg": 0, "Sr": 0, "La": 0, "Y": 24, "Sc": 0, "Ta": 0, "Ti": 0, "nitrogen": 31}, "nominal_atomic_percent": {"Si": 19.88, "Al": 10.34, "Y": 9.54, "O": 41.57, "N": 18.68}, "method": "One small cell of this glass, which a learned potential quenched from the melt. r²SCAN in the DFT code relaxed the atoms without spin, in a cell whose volume the potential had set, and HSE06 was run on the result. A gap lies between a cell's highest filled and lowest empty levels at Γ, so tail and defect states count. The formation energy is from the elements' crystals and O₂ and N₂ molecules, with no correction. The quench is many orders of magnitude faster than any real melt's, and the glass has no hydrogen or pores, so a deposited film may be denser or lighter. This composition may crystallise, unmix or lose nitrogen when it is really melted.", "check_against_measurements": "None of these values has been checked against measurements.", "atoms_in_the_cell": {"Al": 8, "N": 14, "O": 33, "Si": 15, "Y": 8}, "shows_crystalline_order": false, "formation_energy_ev_per_atom": -2.604, "r2scan_gap_ev": 3.192, "hse06_gap_ev": 4.071, "relaxation": {"converged": true, "steps": 8, "energy_change_ev": -0.174, "largest_force_left_ev_per_angstrom": 0.057}, "structure_from_the_learned_potential": {"cubic_cell_side_angstrom": 9.938, "positions_angstrom": {"Al": [[9.836, 5.319, 4.338], [4.458, 7.624, 5.206], [7.709, 3.79, 2.31], [9.161, 1.123, 1.76], [4.126, 2.929, 4.006], [1.199, 9.154, 6.261], [3.016, 5.437, 3.459], [0.64, 1.332, 8.712]], "N": [[5.782, 8.718, 1.945], [2.44, 1.756, 9.08], [4.884, 1.394, 7.607], [4.822, 1.45, 1.624], [0.85, 3.718, 5.027], [1.894, 4.438, 0.108], [7.541, 2.002, 2.0], [1.571, 9.192, 4.489], [0.818, 7.43, 6.898], [6.81, 0.679, 9.593], [7.638, 9.493, 5.68], [2.893, 9.55, 2.129], [2.07, 4.855, 7.35], [7.61, 2.125, 6.932]], "O": [[5.944, 8.772, 7.786], [8.707, 9.454, 2.349], [2.588, 9.733, 7.155], [9.926, 0.49, 7.123], [5.622, 2.549, 4.965], [3.069, 1.573, 3.903], [4.392, 9.267, 4.558], [6.116, 3.269, 9.934], [7.361, 6.69, 0.778], [2.405, 6.931, 9.021], [9.528, 5.392, 8.287], [3.502, 4.301, 5.061], [3.505, 7.036, 6.508], [1.463, 6.092, 3.953], [2.74, 2.403, 6.552], [5.835, 3.985, 7.155], [0.447, 2.11, 2.635], [8.714, 3.838, 3.786], [9.124, 1.426, 4.775], [0.066, 3.012, 8.48], [6.164, 7.22, 5.729], [9.044, 6.278, 2.961], [4.385, 5.534, 0.001], [3.478, 3.892, 2.63], [6.409, 4.797, 2.911], [4.482, 6.395, 3.928], [4.337, 9.478, 9.65], [9.838, 7.238, 0.73], [2.83, 6.493, 1.803], [8.665, 4.525, 0.963], [8.757, 5.802, 5.746], [8.095, 7.503, 7.631], [9.749, 0.679, 0.164]], "Si": [[2.777, 5.879, 0.282], [8.527, 0.893, 6.225], [9.88, 2.677, 4.115], [6.28, 1.822, 0.825], [5.518, 0.123, 8.672], [8.803, 6.133, 1.338], [7.005, 8.303, 6.652], [2.974, 9.868, 3.85], [4.466, 9.674, 1.38], [0.961, 4.393, 8.646], [2.254, 6.647, 7.407], [3.123, 1.212, 7.628], [9.341, 6.57, 7.097], [2.21, 3.82, 5.975], [5.98, 2.379, 6.605]], "Y": [[5.394, 6.486, 1.791], [6.771, 0.079, 3.488], [7.858, 3.698, 8.624], [8.011, 8.757, 0.317], [2.531, 2.109, 1.515], [6.432, 5.112, 5.038], [1.055, 7.964, 2.652], [4.18, 3.686, 8.81]]}}, "structure_relaxed_by_dft": {"cubic_cell_side_angstrom": 9.938, "positions_angstrom": {"Al": [[9.85, 5.301, 4.321], [4.416, 7.669, 5.173], [7.724, 3.785, 2.364], [9.173, 1.133, 1.787], [4.16, 2.877, 3.908], [1.202, 9.144, 6.243], [3.008, 5.415, 3.431], [0.691, 1.333, 8.727]], "N": [[5.818, 8.717, 1.9], [2.499, 1.778, 9.056], [4.916, 1.388, 7.602], [4.862, 1.437, 1.738], [0.886, 3.719, 5.034], [1.883, 4.45, 0.074], [7.553, 2.013, 2.022], [1.572, 9.169, 4.479], [0.807, 7.417, 6.866], [6.835, 0.728, 9.627], [7.612, 9.519, 5.712], [2.902, 9.531, 2.12], [2.095, 4.861, 7.33], [7.611, 2.144, 6.921]], "O": [[5.99, 8.779, 7.863], [8.693, 9.471, 2.369], [2.583, 9.758, 7.125], [9.917, 0.47, 7.162], [5.618, 2.48, 4.937], [3.017, 1.581, 3.882], [4.397, 9.309, 4.522], [6.074, 3.276, 0.023], [7.326, 6.62, 0.81], [2.384, 6.944, 9.001], [9.519, 5.366, 8.251], [3.539, 4.29, 4.989], [3.496, 7.075, 6.497], [1.467, 6.094, 3.933], [2.829, 2.43, 6.536], [5.798, 3.963, 7.113], [0.462, 2.093, 2.676], [8.749, 3.822, 3.809], [9.166, 1.404, 4.814], [0.076, 2.997, 8.461], [6.122, 7.281, 5.721], [9.041, 6.258, 2.964], [4.357, 5.544, 9.916], [3.494, 3.89, 2.571], [6.403, 4.774, 2.97], [4.47, 6.418, 3.909], [4.357, 9.56, 9.668], [9.779, 7.228, 0.731], [2.829, 6.491, 1.783], [8.669, 4.496, 1.003], [8.746, 5.788, 5.718], [8.075, 7.461, 7.586], [9.86, 0.75, 0.232]], "Si": [[2.761, 5.891, 0.261], [8.539, 0.892, 6.248], [9.908, 2.664, 4.153], [6.283, 1.845, 0.871], [5.554, 0.165, 8.696], [8.788, 6.11, 1.349], [6.988, 8.318, 6.673], [2.948, 9.871, 3.829], [4.467, 9.684, 1.4], [0.955, 4.385, 8.608], [2.25, 6.654, 7.39], [3.166, 1.214, 7.604], [9.333, 6.551, 7.07], [2.27, 3.828, 5.945], [5.973, 2.365, 6.571]], "Y": [[5.37, 6.474, 1.781], [6.715, 0.13, 3.503], [7.843, 3.603, 8.658], [7.879, 8.726, 0.444], [2.49, 2.095, 1.521], [6.374, 5.156, 5.076], [1.044, 7.951, 2.622], [4.113, 3.687, 8.803]]}}, "run_times": ["a learned potential's quench at 7 K/ps in LAMMPS, 4 melts to a run, 4 runs (400 atoms): 2,864 to 2,956 s each on 4 vCPUs (Intel Xeon).", "a learned potential's quench of 6 small cells in LAMMPS (78 atoms): 371 s on 4 vCPUs (AMD EPYC).", "r²SCAN relaxation, 6 runs (78 to 80 atoms): 16 to 62 s each on 16 vCPUs (AMD EPYC, Intel Xeon).", "r²SCAN single point, 6 runs (78 to 80 atoms): 8 to 15 s each on 16 vCPUs (AMD EPYC, Intel Xeon).", "HSE06 single point, 6 runs (78 to 80 atoms): 12 to 30 s each on 16 vCPUs (AMD EPYC, Intel Xeon)."]}